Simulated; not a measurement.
{"formula": "Sc3CSe2", "space_group": "C2/m", "property": "plasma frequency and Fermi velocity", "method": {"name": "r²SCAN", "program": "The DFT code and BoltzTraP2 26.3.1", "known_error": "In our tests on 28 metals, its plasma frequencies missed the measured ones by 13% in the median and were mostly too high, most of all in the magnets Fe and FeSn, at 1.7 and 2.6 times the measured."}, "notes": ["BoltzTraP2 interpolated the bands from 706 irreducible k-points. The sums over the Fermi surface are at 300 K, without spin–orbit coupling. The plasma frequency is Drude's, unscreened. All electrons are taken to have one mean free path λ, which isn't calculated. Correlations that make electrons heavier are left out."], "structure": {"cell": {"a": 6.3, "b": 10.901, "c": 6.53, "beta": 108.9}, "sites": [["Sc", "4i", 0.2999, 0, 0.7948], ["Sc", "8j", 0.2454, 0.3154, 0.7913], ["C", "4g", 0, 0.3326, 0], ["Se", "2a", 0, 0, 0], ["Se", "2d", 0, 0.5, 0.5], ["Se", "4h", 0, 0.1587, 0.5]], "relaxed_in": "r²SCAN", "starting_structure": "a guess, made by putting other elements into another crystal's structure, and relaxing or resizing it with learned potentials"}, "values": {"plasma_frequency_eV": 3.31, "rms_fermi_velocity_1e5_m_per_s": 4.5, "resistivity_times_mean_free_path_1e-16_ohm_m2": 21.1, "lowest_plasma_frequency_eV": 2.39, "highest_plasma_frequency_eV": 3.74, "resistivity_times_mean_free_path_along_best_axis_1e-16_ohm_m2": 16.8, "resistivity_times_mean_free_path_along_worst_axis_1e-16_ohm_m2": 37.5}, "ground_state": {"method": "r²SCAN", "program": "dft", "energy_above_hull_meV_per_atom": 0, "magnetic_order": "none"}, "notes_on_the_results": {"notes": ["The plasma frequency is 3.74 eV along b, 3.62 at 2° from a and 2.39 at 2° from the normal to the ab plane, with a root mean square of 3.31. On their own k-mesh, these sums have 0.36 states per eV and atom at the Fermi level.", "The resistivity times λ is 16.8 × 10⁻¹⁶ Ω m² along b, 17.8 along a and 37.5 normal to the ab plane, with a harmonic mean of 21.1."]}, "run_times": {"this_property": ["r²SCAN single point with band energies, 5 runs (12 atoms, 240 k-points): from 11 s (bands at 107 k-points) to 40 s (bands at 706 k-points) on 16 vCPUs, summing to 1.9 min.", "BoltzTraP2, band interpolation and Boltzmann transport, 3 runs (12 atoms, 4 bands): from 3 s (107 irreducible k-points) to 5 s (706 irreducible k-points) on 4 vCPUs (AMD EPYC), summing to 12 s.", "Together these used 32 vCPU-minutes."]}}